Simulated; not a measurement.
{"series": "Selective deposition: each precursor on a layer of EtOH [ethanol] on amorphous MoO₃ with 4.1 OH per nm² (a model of molybdenum's native oxide)", "what_changes": "the precursor", "about": "These values are gathered from the members' own records, and the series may have further members that aren't given here. A pair of members is compared in the methods that have both. The methods disagree on it if two put it in opposite orders, each by more than any stated margin, and it's otherwise too close to tell if one is within that margin. Signs are counted likewise. A percentage is null where the mean size is within the margin. Agreement between methods doesn't show that they're right.", "quantities": [{"quantity": "the whole precursor's adsorption energy on the full layer, in eV", "methods_and_checks": ["Plane-wave PAW DFT on slabs in the DFT code. Learned potentials proposed the structures, r²SCAN+rVV10 converged them, and any other method is a single point on those. Energies have no zero-point terms. Each member has the fastest of its searched reactions, by transition-state theory at 250 °C and 10 Pa, so the sort can change along the series. A product can fall back until its by-product leaves, or until a further step uses it up, which is assumed to take a second. An H atom that splits off an arriving molecule on a metal is assumed not to return. The layer is one packing in a small periodic cell, on an ideal slab, and a missing molecule repeats in every cell. A real layer has a range of gaps, and boundaries and dirt, and can spread aside to make room. A co-reactant can also change it, as by hydrolysing a silane's remaining ligands. So these numbers don't say whether a real film grows. No barrier in a layer has been checked against a measurement. Forty cases on layers were searched again, from another seed and with twice the effort. In r²SCAN+rVV10, 76 bound states moved by 0.06 eV on average (5% of the binding), and three were lower by 0.2 to 0.9 eV. 126 reactions' tops moved by 0.15 eV (13% of their mean distance from the gas's level): 12 were lower by 0.2 to 1.3 eV, and 14 higher by 0.2 to 1.0. So the fastest rate at 250 °C moved over a hundredfold on 17 of 75 faces. Both searches share their potentials and their rules for sites, and can miss the same path. These are calculated steps on ideal slabs, and no forecast of whether or where a film grows, even where the methods agree. A rule that we built on such steps called 22 of 50 published cases of selective deposition rightly (44%), where always saying “no selectivity” gets 25."], "members": [{"member": "Hf(NMe₂)₄ [tetrakis(dimethylamido)hafnium]", "r²SCAN+rVV10": -1.88, "rev-vdW-DF2": -1.32, "optB88-vdW": -1.87, "HSE06-D3(BJ)": -1.71}, {"member": "HfCl₄ [hafnium tetrachloride]", "r²SCAN+rVV10": -1.74, "rev-vdW-DF2": -1.44, "optB88-vdW": -1.69, "HSE06-D3(BJ)": -1.66, "ωB97M-V": -1.49}, {"member": "MoCl₅ [molybdenum pentachloride]", "r²SCAN+rVV10": -1.62, "rev-vdW-DF2": -1.31, "optB88-vdW": -1.56, "HSE06-D3(BJ)": -1.3}, {"member": "MoO₂Cl₂ [dichlorodioxomolybdenum]", "r²SCAN+rVV10": -0.85, "rev-vdW-DF2": -0.64, "optB88-vdW": -0.86, "HSE06-D3(BJ)": -0.84, "ωB97M-V": -0.74}, {"member": "Ru(tmm)(CO)₃ [tricarbonyl(trimethylenemethane)ruthenium]", "r²SCAN+rVV10": -0.71, "rev-vdW-DF2": -0.57, "optB88-vdW": -0.95, "HSE06-D3(BJ)": -0.76}]}, {"quantity": "the energy of the fastest reaction's top on the full layer, from the reactants, in eV"}, {"quantity": "the whole precursor's adsorption energy on the layer with one molecule missing, in eV", "methods_and_checks": ["Plane-wave PAW DFT on slabs in the DFT code. Learned potentials proposed the structures, r²SCAN+rVV10 converged them, and any other method is a single point on those. Energies have no zero-point terms. Each member has the fastest of its searched reactions, by transition-state theory at 250 °C and 10 Pa, so the sort can change along the series. A product can fall back until its by-product leaves, or until a further step uses it up, which is assumed to take a second. An H atom that splits off an arriving molecule on a metal is assumed not to return. The layer is one packing in a small periodic cell, on an ideal slab, and a missing molecule repeats in every cell. A real layer has a range of gaps, and boundaries and dirt, and can spread aside to make room. A co-reactant can also change it, as by hydrolysing a silane's remaining ligands. So these numbers don't say whether a real film grows. No barrier in a layer has been checked against a measurement. Forty cases on layers were searched again, from another seed and with twice the effort. In r²SCAN+rVV10, 76 bound states moved by 0.06 eV on average (5% of the binding), and three were lower by 0.2 to 0.9 eV. 126 reactions' tops moved by 0.15 eV (13% of their mean distance from the gas's level): 12 were lower by 0.2 to 1.3 eV, and 14 higher by 0.2 to 1.0. So the fastest rate at 250 °C moved over a hundredfold on 17 of 75 faces. Both searches share their potentials and their rules for sites, and can miss the same path. These are calculated steps on ideal slabs, and no forecast of whether or where a film grows, even where the methods agree. A rule that we built on such steps called 22 of 50 published cases of selective deposition rightly (44%), where always saying “no selectivity” gets 25."], "members": [{"member": "Hf(NMe₂)₄ [tetrakis(dimethylamido)hafnium]", "r²SCAN+rVV10": -2.22, "rev-vdW-DF2": -1.79, "optB88-vdW": -2.32, "HSE06-D3(BJ)": -2.26}, {"member": "HfCl₄ [hafnium tetrachloride]", "r²SCAN+rVV10": -1.65, "rev-vdW-DF2": -1.35, "optB88-vdW": -1.61, "HSE06-D3(BJ)": -1.4, "ωB97M-V": -1.37}, {"member": "MoCl₅ [molybdenum pentachloride]", "r²SCAN+rVV10": -1.62, "rev-vdW-DF2": -1.34, "optB88-vdW": -1.57, "HSE06-D3(BJ)": -1.33}, {"member": "MoO₂Cl₂ [dichlorodioxomolybdenum]", "r²SCAN+rVV10": -0.8, "rev-vdW-DF2": -0.62, "optB88-vdW": -0.88, "HSE06-D3(BJ)": -0.78, "ωB97M-V": -0.74}, {"member": "Ru(tmm)(CO)₃ [tricarbonyl(trimethylenemethane)ruthenium]", "r²SCAN+rVV10": -0.66, "rev-vdW-DF2": -0.56, "optB88-vdW": -0.91, "HSE06-D3(BJ)": -0.79}]}, {"quantity": "the energy of the fastest reaction's top on the layer with one molecule missing, from the reactants, in eV"}]}